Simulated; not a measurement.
{"series": "Reactions of Rh(CH2CHCH2)(CO)2 in the gas: exchange at Rh–CH2CHCH2", "what_changes": "the other molecule", "about": "These values are gathered from the members' own records, and the series may have further members that aren't given here. A pair of members is compared in the methods that have both. The methods disagree on it if two put it in opposite orders, each by more than any stated margin, and it's otherwise too close to tell if one is within that margin. Signs are counted likewise. A percentage is null where the mean size is within the margin. Agreement between methods doesn't show that they're right.", "quantities": [{"quantity": "the reaction's enthalpy at 298 K, in kJ/mol", "methods_and_checks": ["Single points in def2-TZVPD in PySCF, on ωB97X-D3(BJ) structures (or in a few cases ωB97X-V's) that the learned potential OrbMol-v2 proposed, with harmonic thermal terms. Each is one reaction of free molecules in the gas, which was listed by rule, and the pair may react faster in another way. Against measurements on small molecules, ωB97M-V missed three of our five marks. Its reaction enthalpies are off by 7 kJ/mol on average (8%) in 27 cases with no transition metal, which passed, and by 20 (24%) in 14 with one, which missed. Its 16 rates of abstraction are off threefold on average, which passed. Its 12 other rates are off twentyfold, and their changes between like cases by 106%, which missed. The worst are its only two of transition metals: Ti(NMe2)4 with NH3 is ten million times too slow, for no known reason, and Fe(CO)4 with H2, which changes spin, 20,000 times too fast. Its 20 activation energies are off by 7 kJ/mol (42%), which missed. In that order CCSD(T), which lacks that Ti case, is off by 6%, 16%, elevenfold, eightfold and 21%. Four more cases have no calculated rate. Nearly all the rates are of silanes and germanes, and none is of Mo, W, Ru, Rh or Ir, nor of an exchange between centres, a silylation, an addition to an oxo or a transfer of O."], "members": [{"member": "Rh(CH2CHCH2)(CO)2 + Al(CH3)3 → Rh(CH3)(CO)2 + Al(CH2CHCH2)(CH3)2", "ωB97M-V": 151.8, "PW6B95-D3(BJ)": 149.1, "PBE0-D3(BJ)": 149.4, "r²SCAN-D4": 149.9}, {"member": "Rh(CH2CHCH2)(CO)2 + AlCl3 → RhCl(CO)2 + Al(CH2CHCH2)Cl2", "note": "Its own record has doubts.", "ωB97M-V": 163.1, "PW6B95-D3(BJ)": 160.9, "PBE0-D3(BJ)": 159.6, "r²SCAN-D4": 164.1}, {"member": "Rh(CH2CHCH2)(CO)2 + AlH3 → RhH(CO)2 + AlH2(CH2CHCH2)", "note": "Its own record has doubts.", "ωB97M-V": 87.5, "PW6B95-D3(BJ)": 84.2, "PBE0-D3(BJ)": 86.4, "r²SCAN-D4": 92.7}, {"member": "Rh(CH2CHCH2)(CO)2 + BH3 → RhH(CO)2 + BH2CH2CHCH2", "note": "Its own record has doubts.", "ωB97M-V": 90.9, "PW6B95-D3(BJ)": 89.3, "PBE0-D3(BJ)": 89.7, "r²SCAN-D4": 101.4}, {"member": "Rh(CH2CHCH2)(CO)2 + CH3C(O)OH → Rh(CH3C(O)O)(CO)2 + CH3CHCH2", "note": "Its own record has doubts.", "ωB97M-V": -11.3, "PW6B95-D3(BJ)": -10.3, "PBE0-D3(BJ)": -2.7, "r²SCAN-D4": -15.1}, {"member": "Rh(CH2CHCH2)(CO)2 + CH3CH2OH → Rh(CH3CH2O)(CO)2 + CH3CHCH2", "ωB97M-V": 80.5, "PW6B95-D3(BJ)": 78.0, "PBE0-D3(BJ)": 81.3, "r²SCAN-D4": 69.9}, {"member": "Rh(CH2CHCH2)(CO)2 + CH3OH → Rh(CH3O)(CO)2 + CH3CHCH2", "ωB97M-V": 86.0, "PW6B95-D3(BJ)": 83.6, "PBE0-D3(BJ)": 87.6, "r²SCAN-D4": 76.6}, {"member": "Rh(CH2CHCH2)(CO)2 + CH3SH → Rh(CH3S)(CO)2 + CH3CHCH2", "ωB97M-V": 33.7, "PW6B95-D3(BJ)": 28.9, "PBE0-D3(BJ)": 31.9, "r²SCAN-D4": 31.6}, {"member": "Rh(CH2CHCH2)(CO)2 + Ga(CH3)3 → Rh(CH3)(CO)2 + Ga(CH2CHCH2)(CH3)2", "ωB97M-V": 160.5, "PW6B95-D3(BJ)": 161.1, "PBE0-D3(BJ)": 160.1, "r²SCAN-D4": 161.1}, {"member": "Rh(CH2CHCH2)(CO)2 + GeH4 → RhH(CO)2 + GeH3CH2CHCH2", "ωB97M-V": 123.4, "PW6B95-D3(BJ)": 127.2, "PBE0-D3(BJ)": 127.8, "r²SCAN-D4": 141.5}, {"member": "Rh(CH2CHCH2)(CO)2 + HBr → RhBr(CO)2 + CH3CHCH2", "ωB97M-V": 10.9, "PW6B95-D3(BJ)": 7.5, "PBE0-D3(BJ)": 10.4, "r²SCAN-D4": 13.5}, {"member": "Rh(CH2CHCH2)(CO)2 + HCOOH → Rh(HCOO)(CO)2 + CH3CHCH2", "note": "Its own record has doubts.", "ωB97M-V": -4.8, "PW6B95-D3(BJ)": -3.1, "PBE0-D3(BJ)": 5.1, "r²SCAN-D4": -5.9}, {"member": "Rh(CH2CHCH2)(CO)2 + HCl → RhCl(CO)2 + CH3CHCH2", "note": "Its own record has doubts.", "ωB97M-V": 28.7, "PW6B95-D3(BJ)": 26.3, "PBE0-D3(BJ)": 29.4, "r²SCAN-D4": 29.8}, {"member": "Rh(CH2CHCH2)(CO)2 + HI → RhI(CO)2 + CH3CHCH2", "ωB97M-V": 0.7, "PW6B95-D3(BJ)": -5.4, "PBE0-D3(BJ)": -3.0, "r²SCAN-D4": 2.2}, {"member": "Rh(CH2CHCH2)(CO)2 + In(CH3)3 → Rh(CH3)(CO)2 + In(CH2CHCH2)(CH3)2", "ωB97M-V": 158.0, "PW6B95-D3(BJ)": 157.7, "PBE0-D3(BJ)": 157.2, "r²SCAN-D4": 157.2}, {"member": "Rh(CH2CHCH2)(CO)2 + N2H4 → Rh(NH2NH)(CO)2 + CH3CHCH2", "ωB97M-V": 24.1, "PW6B95-D3(BJ)": 19.5, "PBE0-D3(BJ)": 21.6, "r²SCAN-D4": 9.7}, {"member": "Rh(CH2CHCH2)(CO)2 + PH3 → Rh(PH2)(CO)2 + CH3CHCH2", "ωB97M-V": 74.4, "PW6B95-D3(BJ)": 65.7, "PBE0-D3(BJ)": 64.2, "r²SCAN-D4": 67.3}, {"member": "Rh(CH2CHCH2)(CO)2 + Si2H6 → Rh(SiH3)(CO)2 + SiH3CH2CHCH2", "ωB97M-V": 52.2, "PW6B95-D3(BJ)": 56.6, "PBE0-D3(BJ)": 63.7, "r²SCAN-D4": 72.2}, {"member": "Rh(CH2CHCH2)(CO)2 + Si2H6 → RhH(CO)2 + CH2CHCH2SiH2SiH3", "note": "Its own record has doubts.", "ωB97M-V": 110.7, "PW6B95-D3(BJ)": 115.4, "PBE0-D3(BJ)": 115.3, "r²SCAN-D4": 129.4}, {"member": "Rh(CH2CHCH2)(CO)2 + SiCl(CH3)3 → RhCl(CO)2 + Si(CH2CHCH2)(CH3)3", "ωB97M-V": 137.0, "PW6B95-D3(BJ)": 138.2, "PBE0-D3(BJ)": 136.1, "r²SCAN-D4": 140.3}, {"member": "Rh(CH2CHCH2)(CO)2 + SiH2Cl2 → RhCl(CO)2 + SiH2ClCH2CHCH2", "ωB97M-V": 114.1, "PW6B95-D3(BJ)": 115.1, "PBE0-D3(BJ)": 112.7, "r²SCAN-D4": 117.3}, {"member": "Rh(CH2CHCH2)(CO)2 + SiH3N(CH3)2 → Rh(N(CH3)2)(CO)2 + SiH3CH2CHCH2", "ωB97M-V": 152.3, "PW6B95-D3(BJ)": 144.1, "PBE0-D3(BJ)": 138.1, "r²SCAN-D4": 127.4}, {"member": "Rh(CH2CHCH2)(CO)2 + SiH4 → Rh(SiH3)(CO)2 + CH3CHCH2", "ωB97M-V": 55.7, "PW6B95-D3(BJ)": 51.1, "PBE0-D3(BJ)": 54.3, "r²SCAN-D4": 66.9}, {"member": "Rh(CH2CHCH2)(CO)2 + Zn(C2H5)2 → Rh(C2H5)(CO)2 + Zn(CH2CHCH2)(C2H5)", "ωB97M-V": 93.9, "PW6B95-D3(BJ)": 92.5, "PBE0-D3(BJ)": 92.5, "r²SCAN-D4": 93.0}], "agreement": {"margin": 4.0, "all methods": {"on_each_member's_sign": {"agree": 21, "disagree": 1, "too_close_to_tell": 2}, "on_each_pair's_order": {"agree": 252, "disagree": 4, "too_close_to_tell": 20}}, "PW6B95-D3(BJ) against ωB97M-V": {"on_each_member's_sign": {"agree": 22, "disagree": 0, "too_close_to_tell": 2}, "on_each_pair's_order": {"agree": 265, "disagree": 0, "too_close_to_tell": 11}, "mean_difference": -1.7, "mean_absolute_difference_as_percent_of_the_mean_size": 3.9, "mean_absolute_difference_in_changes_between_members_as_percent_of_their_mean_size": 6.2}, "PBE0-D3(BJ) against ωB97M-V": {"on_each_member's_sign": {"agree": 21, "disagree": 1, "too_close_to_tell": 2}, "on_each_pair's_order": {"agree": 261, "disagree": 1, "too_close_to_tell": 14}, "mean_difference": -0.221, "mean_absolute_difference_as_percent_of_the_mean_size": 4.5, "mean_absolute_difference_in_changes_between_members_as_percent_of_their_mean_size": 8.8}, "r²SCAN-D4 against ωB97M-V": {"on_each_member's_sign": {"agree": 23, "disagree": 0, "too_close_to_tell": 1}, "on_each_pair's_order": {"agree": 256, "disagree": 3, "too_close_to_tell": 17}, "mean_difference": 0.833, "mean_absolute_difference_as_percent_of_the_mean_size": 8.7, "mean_absolute_difference_in_changes_between_members_as_percent_of_their_mean_size": 17.3}}}, {"quantity": "the enthalpy of the fastest path's highest saddle over the free reactants at 298 K, in kJ/mol", "methods_and_checks": ["Single points in def2-TZVPD in PySCF, on ωB97X-D3(BJ) structures (or in a few cases ωB97X-V's) that the learned potential OrbMol-v2 proposed, with harmonic thermal terms. Each is one reaction of free molecules in the gas, which was listed by rule, and the pair may react faster in another way. Against measurements on small molecules, ωB97M-V missed three of our five marks. Its reaction enthalpies are off by 7 kJ/mol on average (8%) in 27 cases with no transition metal, which passed, and by 20 (24%) in 14 with one, which missed. Its 16 rates of abstraction are off threefold on average, which passed. Its 12 other rates are off twentyfold, and their changes between like cases by 106%, which missed. The worst are its only two of transition metals: Ti(NMe2)4 with NH3 is ten million times too slow, for no known reason, and Fe(CO)4 with H2, which changes spin, 20,000 times too fast. Its 20 activation energies are off by 7 kJ/mol (42%), which missed. In that order CCSD(T), which lacks that Ti case, is off by 6%, 16%, elevenfold, eightfold and 21%. Four more cases have no calculated rate. Nearly all the rates are of silanes and germanes, and none is of Mo, W, Ru, Rh or Ir, nor of an exchange between centres, a silylation, an addition to an oxo or a transfer of O."], "members": [{"member": "Rh(CH2CHCH2)(CO)2 + Al(CH3)3 → Rh(CH3)(CO)2 + Al(CH2CHCH2)(CH3)2", "ωB97M-V": 27.4, "PW6B95-D3(BJ)": 24.9, "PBE0-D3(BJ)": 20.4, "r²SCAN-D4": 16.7}, {"member": "Rh(CH2CHCH2)(CO)2 + AlCl3 → RhCl(CO)2 + Al(CH2CHCH2)Cl2", "note": "Its own record has doubts.", "ωB97M-V": -28.4, "PW6B95-D3(BJ)": -29.5, "PBE0-D3(BJ)": -31.2, "r²SCAN-D4": -27.4}, {"member": "Rh(CH2CHCH2)(CO)2 + AlH3 → RhH(CO)2 + AlH2(CH2CHCH2)", "note": "Its own record has doubts.", "ωB97M-V": -68.2, "PW6B95-D3(BJ)": -61.5, "PBE0-D3(BJ)": -72.4, "r²SCAN-D4": -75.3}, {"member": "Rh(CH2CHCH2)(CO)2 + BH3 → RhH(CO)2 + BH2CH2CHCH2", "note": "Its own record has doubts.", "ωB97M-V": -13.9, "PW6B95-D3(BJ)": -14.4, "PBE0-D3(BJ)": -21.0, "r²SCAN-D4": -25.7}, {"member": "Rh(CH2CHCH2)(CO)2 + CH3C(O)OH → Rh(CH3C(O)O)(CO)2 + CH3CHCH2", "note": "Its own record has doubts.", "ωB97M-V": 67.6, "PW6B95-D3(BJ)": 68.7, "PBE0-D3(BJ)": 54.1, "r²SCAN-D4": 35.4}, {"member": "Rh(CH2CHCH2)(CO)2 + CH3CH2OH → Rh(CH3CH2O)(CO)2 + CH3CHCH2", "ωB97M-V": 58.6, "PW6B95-D3(BJ)": 59.1, "PBE0-D3(BJ)": 43.8, "r²SCAN-D4": 25.0}, {"member": "Rh(CH2CHCH2)(CO)2 + CH3OH → Rh(CH3O)(CO)2 + CH3CHCH2", "ωB97M-V": 61.3, "PW6B95-D3(BJ)": 61.7, "PBE0-D3(BJ)": 46.5, "r²SCAN-D4": 27.6}, {"member": "Rh(CH2CHCH2)(CO)2 + CH3SH → Rh(CH3S)(CO)2 + CH3CHCH2", "ωB97M-V": 44.6, "PW6B95-D3(BJ)": 37.1, "PBE0-D3(BJ)": 15.3, "r²SCAN-D4": 8.6}, {"member": "Rh(CH2CHCH2)(CO)2 + GeH4 → RhH(CO)2 + GeH3CH2CHCH2", "ωB97M-V": 62.7, "PW6B95-D3(BJ)": 67.4, "PBE0-D3(BJ)": 57.3, "r²SCAN-D4": 55.3}, {"member": "Rh(CH2CHCH2)(CO)2 + HCOOH → Rh(HCOO)(CO)2 + CH3CHCH2", "note": "Its own record has doubts.", "ωB97M-V": 68.5, "PW6B95-D3(BJ)": 69.6, "PBE0-D3(BJ)": 54.9, "r²SCAN-D4": 37.9}, {"member": "Rh(CH2CHCH2)(CO)2 + HCl → RhCl(CO)2 + CH3CHCH2", "note": "Its own record has doubts.", "ωB97M-V": 70.2, "PW6B95-D3(BJ)": 68.4, "PBE0-D3(BJ)": 55.9, "r²SCAN-D4": 46.7}, {"member": "Rh(CH2CHCH2)(CO)2 + HI → RhI(CO)2 + CH3CHCH2", "ωB97M-V": 18.2, "PW6B95-D3(BJ)": 25.3, "PBE0-D3(BJ)": 15.0, "r²SCAN-D4": 14.2}, {"member": "Rh(CH2CHCH2)(CO)2 + In(CH3)3 → Rh(CH3)(CO)2 + In(CH2CHCH2)(CH3)2", "ωB97M-V": 39.8, "PW6B95-D3(BJ)": 40.6, "PBE0-D3(BJ)": 36.9, "r²SCAN-D4": 27.5}, {"member": "Rh(CH2CHCH2)(CO)2 + N2H4 → Rh(NH2NH)(CO)2 + CH3CHCH2", "ωB97M-V": 78.4, "PW6B95-D3(BJ)": 74.9, "PBE0-D3(BJ)": 55.8, "r²SCAN-D4": 36.6}, {"member": "Rh(CH2CHCH2)(CO)2 + PH3 → Rh(PH2)(CO)2 + CH3CHCH2", "ωB97M-V": 82.7, "PW6B95-D3(BJ)": 91.1, "PBE0-D3(BJ)": 74.8, "r²SCAN-D4": 70.1}, {"member": "Rh(CH2CHCH2)(CO)2 + Si2H6 → Rh(SiH3)(CO)2 + SiH3CH2CHCH2", "ωB97M-V": 27.6, "PW6B95-D3(BJ)": 25.6, "PBE0-D3(BJ)": 24.6, "r²SCAN-D4": 25.9}, {"member": "Rh(CH2CHCH2)(CO)2 + Si2H6 → RhH(CO)2 + CH2CHCH2SiH2SiH3", "note": "Its own record has doubts.", "ωB97M-V": 47.0, "PW6B95-D3(BJ)": 49.9, "PBE0-D3(BJ)": 40.6, "r²SCAN-D4": 39.1}, {"member": "Rh(CH2CHCH2)(CO)2 + SiCl(CH3)3 → RhCl(CO)2 + Si(CH2CHCH2)(CH3)3", "ωB97M-V": 112.5, "PW6B95-D3(BJ)": 111.4, "PBE0-D3(BJ)": 109.6, "r²SCAN-D4": 108.0}, {"member": "Rh(CH2CHCH2)(CO)2 + SiH2Cl2 → RhCl(CO)2 + SiH2ClCH2CHCH2", "ωB97M-V": 92.4, "PW6B95-D3(BJ)": 90.7, "PBE0-D3(BJ)": 87.1, "r²SCAN-D4": 85.3}, {"member": "Rh(CH2CHCH2)(CO)2 + SiH3N(CH3)2 → Rh(N(CH3)2)(CO)2 + SiH3CH2CHCH2", "ωB97M-V": 122.6, "PW6B95-D3(BJ)": 120.7, "PBE0-D3(BJ)": 112.7, "r²SCAN-D4": 106.0}, {"member": "Rh(CH2CHCH2)(CO)2 + SiH4 → Rh(SiH3)(CO)2 + CH3CHCH2", "ωB97M-V": 47.6, "PW6B95-D3(BJ)": 58.5, "PBE0-D3(BJ)": 39.6, "r²SCAN-D4": 35.8}], "agreement": {"margin": 4.0, "all methods": {"on_each_member's_sign": {"agree": 21, "disagree": 0}, "on_each_pair's_order": {"agree": 168, "disagree": 13, "too_close_to_tell": 29}}, "PW6B95-D3(BJ) against ωB97M-V": {"on_each_member's_sign": {"agree": 21, "disagree": 0}, "on_each_pair's_order": {"agree": 192, "disagree": 0, "too_close_to_tell": 18}, "mean_difference": 1.0, "mean_absolute_difference_as_percent_of_the_mean_size": 5.5, "mean_absolute_difference_in_changes_between_members_as_percent_of_their_mean_size": 9.8}, "PBE0-D3(BJ) against ωB97M-V": {"on_each_member's_sign": {"agree": 21, "disagree": 0}, "on_each_pair's_order": {"agree": 186, "disagree": 3, "too_close_to_tell": 21}, "mean_difference": -9.47, "mean_absolute_difference_as_percent_of_the_mean_size": 16.0, "mean_absolute_difference_in_changes_between_members_as_percent_of_their_mean_size": 15.0}, "r²SCAN-D4 against ωB97M-V": {"on_each_member's_sign": {"agree": 21, "disagree": 0}, "on_each_pair's_order": {"agree": 172, "disagree": 13, "too_close_to_tell": 25}, "mean_difference": -16.5, "mean_absolute_difference_as_percent_of_the_mean_size": 28.1, "mean_absolute_difference_in_changes_between_members_as_percent_of_their_mean_size": 29.5}}}]}